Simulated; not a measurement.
{"material": "amorphous As₂₂Ge₁₆Si₉Se₃₂.₉S₂₀.₁", "family": "chalcogenide glasses", "design": {"Ge": 16, "As": 22, "Sb": 0, "Si": 9, "Ga": 0, "chalcogens": {"Se": 62, "S": 38}}, "nominal_atomic_percent": {"As": 22, "Ge": 16, "Si": 9, "Se": 32.86, "S": 20.14}, "method": "One small cell of this glass, which a learned potential quenched from the melt. r²SCAN-D3 in the DFT code relaxed the atoms without spin, in a cell whose volume the potential had set, and HSE06 was run on the result. A gap lies between a cell's highest filled and lowest empty levels at Γ. The gap without tail states leaves about four orbitals per hundred atoms out of each band. The formation energy is from the elements' crystals, with no correction. The quench is many orders of magnitude faster than any real melt's, and the glass has no hydrogen or pores, so a deposited film may be denser or lighter. This composition may crystallise or unmix when it is really melted. In tests r²SCAN-D3 lowered the potential's resting cells by 20 to 75 meV/atom, so the potential's structures are approximate.", "check_against_measurements": "None of these values has been checked against measurements.", "atoms_in_the_cell": {"As": 18, "Ge": 13, "S": 16, "Se": 27, "Si": 7}, "shows_crystalline_order": false, "formation_energy_ev_per_atom": -0.192, "r2scan_gap_ev": 0.869, "r2scan_gap_without_tail_states_ev": 1.734, "hse06_gap_ev": 1.278, "hse06_gap_without_tail_states_ev": 2.229, "relaxation": {"converged": true, "steps": 25, "energy_change_ev": -2.5, "largest_force_left_ev_per_angstrom": 0.033}, "structure_from_the_learned_potential": {"cubic_cell_side_angstrom": 13.333, "positions_angstrom": {"As": [[0.875, 4.327, 0.731], [11.961, 7.976, 3.778], [4.757, 9.475, 0.838], [10.484, 8.928, 10.164], [11.867, 6.382, 1.859], [12.978, 4.33, 2.911], [0.966, 12.474, 12.864], [3.099, 0.934, 8.019], [8.939, 10.309, 4.8], [5.688, 11.004, 2.887], [2.517, 7.415, 3.132], [7.061, 12.057, 4.849], [11.97, 11.574, 8.288], [0.974, 2.197, 7.63], [11.939, 12.258, 0.496], [8.746, 10.761, 10.187], [10.557, 9.57, 7.759], [9.806, 6.764, 4.542]], "Ge": [[8.743, 3.559, 0.531], [11.23, 9.845, 2.372], [10.071, 0.815, 7.924], [6.395, 3.578, 2.67], [3.824, 4.343, 10.013], [1.075, 2.74, 10.008], [1.471, 5.383, 4.15], [5.184, 6.391, 11.18], [0.563, 1.912, 3.989], [4.058, 10.559, 4.671], [4.535, 6.135, 2.535], [9.86, 4.166, 6.784], [6.955, 7.503, 12.807]], "S": [[2.268, 8.996, 8.796], [7.909, 0.784, 7.312], [8.187, 4.94, 2.167], [0.975, 5.711, 6.332], [8.527, 10.535, 7.969], [10.859, 2.843, 0.798], [12.088, 11.902, 2.748], [11.711, 5.374, 11.398], [10.825, 6.136, 6.464], [5.532, 7.887, 9.44], [1.935, 11.029, 0.98], [9.729, 2.804, 4.99], [1.896, 12.311, 7.963], [4.045, 11.004, 10.604], [9.151, 7.131, 9.842], [6.022, 7.694, 1.689]], "Se": [[1.55, 1.213, 1.819], [3.2, 1.605, 10.386], [3.563, 8.287, 5.132], [11.393, 12.945, 6.383], [8.02, 8.177, 5.405], [10.421, 12.707, 9.908], [10.906, 2.976, 8.538], [8.249, 4.242, 11.643], [11.783, 9.887, 0.078], [0.579, 6.744, 0.641], [0.394, 10.954, 11.007], [2.73, 3.245, 4.56], [9.322, 7.417, 0.009], [4.542, 4.225, 1.179], [1.508, 5.02, 10.29], [7.325, 1.814, 1.116], [4.779, 13.033, 2.019], [3.282, 7.659, 12.071], [8.874, 9.981, 2.431], [6.126, 1.911, 4.524], [7.539, 4.361, 7.112], [6.576, 9.883, 12.679], [12.752, 1.926, 11.483], [5.493, 11.227, 6.446], [4.222, 4.465, 7.605], [5.598, 5.31, 4.412], [2.132, 11.957, 4.501]], "Si": [[2.564, 12.568, 2.352], [2.182, 4.015, 6.711], [3.853, 8.89, 10.211], [9.669, 6.013, 11.611], [2.174, 10.986, 9.585], [12.209, 3.772, 12.747], [7.826, 2.419, 5.906]]}}, "structure_relaxed_by_dft": {"cubic_cell_side_angstrom": 13.333, "positions_angstrom": {"As": [[0.766, 4.38, 0.791], [11.535, 8.265, 3.617], [4.699, 9.375, 0.209], [10.78, 8.636, 9.749], [11.743, 6.379, 1.982], [12.999, 4.423, 3.07], [1.091, 11.985, 13.149], [3.023, 0.695, 8.554], [8.655, 10.443, 4.713], [5.169, 11.051, 2.999], [2.493, 7.474, 3.36], [6.682, 12.002, 4.816], [12.238, 11.154, 7.813], [1.053, 2.12, 7.841], [11.878, 12.239, 0.198], [9.376, 10.617, 10.27], [10.405, 9.501, 7.422], [9.549, 6.879, 4.345]], "Ge": [[8.528, 3.4, 0.23], [10.664, 10.009, 2.048], [10.075, 0.823, 8.224], [6.336, 3.593, 2.495], [4.09, 4.241, 10.355], [1.135, 2.884, 10.181], [1.532, 5.376, 4.346], [5.954, 6.634, 10.507], [0.18, 2.072, 4.449], [3.791, 10.515, 4.968], [4.42, 6.123, 2.521], [10.153, 4.275, 6.473], [7.127, 7.629, 12.628]], "S": [[2.541, 9.324, 8.686], [8.046, 0.912, 6.956], [7.984, 4.928, 1.76], [1.108, 5.609, 6.549], [8.679, 10.771, 8.134], [10.705, 2.918, 0.763], [11.676, 11.974, 2.442], [11.806, 5.417, 11.462], [11.035, 6.269, 5.97], [6.051, 8.485, 9.034], [1.506, 10.806, 1.701], [9.932, 2.922, 4.668], [1.34, 12.673, 9.277], [4.309, 11.237, 10.632], [9.285, 6.861, 9.535], [5.815, 7.733, 1.333]], "Se": [[0.826, 1.034, 2.29], [3.24, 1.751, 10.757], [3.663, 8.17, 5.348], [11.513, 12.981, 6.485], [7.835, 8.28, 5.323], [11.512, 11.748, 10.063], [11.181, 3.192, 8.228], [8.354, 4.025, 11.275], [11.22, 9.948, 13.075], [0.481, 6.795, 0.837], [1.02, 10.048, 11.735], [2.707, 3.238, 4.707], [9.402, 7.199, 13.158], [4.312, 4.126, 1.26], [1.706, 5.099, 10.617], [7.015, 1.75, 0.698], [4.152, 13.159, 2.444], [3.886, 7.729, 11.633], [8.347, 10.353, 2.333], [6.36, 1.946, 4.246], [7.817, 4.533, 6.797], [6.779, 10.029, 12.638], [12.764, 1.933, 11.526], [5.309, 11.205, 6.648], [4.377, 4.255, 7.865], [5.819, 5.538, 4.218], [1.748, 11.798, 5.057]], "Si": [[2.019, 12.505, 2.899], [2.364, 3.901, 6.948], [4.315, 9.215, 9.875], [9.718, 5.827, 11.336], [2.267, 10.943, 10.07], [12.136, 3.752, 12.777], [8.042, 2.545, 5.642]]}}, "run_times": ["a learned potential's quench at 0.5 K/ps in LAMMPS, 4 melts to a run, 4 runs (399 to 401 atoms): 6,306 to 7,694 s each on 4 vCPUs (AMD EPYC).", "a learned potential's quench of 6 small cells in LAMMPS (80 atoms): 224 s on 4 vCPUs (AMD EPYC).", "r²SCAN-D3 relaxation, 6 runs (80 to 83 atoms): 148 to 320 s each on 16 vCPUs (AMD EPYC).", "r²SCAN-D3 single point, 6 runs (80 to 83 atoms): 9 to 17 s each on 16 vCPUs (AMD EPYC).", "HSE06 single point, 6 runs (80 to 83 atoms): 26 to 49 s each on 16 vCPUs (AMD EPYC)."]}